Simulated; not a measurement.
{"formula": "La4Ge2As", "space_group": "I-42d", "property": "a calculation that gave no result", "of": {"calculation": "the spins' linear response", "settings": {"transition": "Curie", "functional": "r2SCAN"}}, "method": {"name": "the spins' linear response, for the crystal as relaxed in r²SCAN", "program": "dft"}, "caution": "The crystal's structure or ground state is in some doubt; see the notes after the results.", "structure": {"cell": {"a": 9.344, "c": 9.33}, "sites": [["La", "16e", 0.0676, 0.1846, 0.3095], ["Ge", "8d", 0.3742, 0.25, 0.125], ["As", "4a", 0, 0, 0]], "relaxed_in": "r²SCAN", "starting_structure": "a guess, made by putting other elements into another crystal's structure, and relaxing or resizing it with learned potentials"}, "ground_state": {"method": "r²SCAN", "program": "dft", "energy_above_hull_meV_per_atom": 14, "magnetic_order": "ferromagnetic", "kind_of_order_is_decided_in_this_method": false}, "notes_on_the_results": {"notes": ["The calculation in r²SCAN gave no ordering temperature. In this calculation the moments die, so there is nothing to couple.", "The remaining notes are on the crystal's structure and ground state.", "The magnetic order is undecided, since the lowest states are too close to rank with confidence. DFT often gives a metal weak moments that the real one lacks, so this one's may not be real."]}, "run_times": {"this_calculation": ["r²SCAN single point (14 atoms, 32 k-points, spin-polarised, light settings): 31 s on 4 vCPUs (AMD EPYC)."]}}